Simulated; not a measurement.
{"property": "segregation of a dopant, solute or vacancy to a planar fault", "host": "C", "host_structure": "diamond-cubic", "fault": "coherent twin boundary on (1 1 1)", "guest": "Ga on a site of C, neutral, with its carrier, as in a heavily doped crystal", "series": ["Guests on sites of C at the coherent twin boundary on (1 1 1) in diamond-cubic C"], "definition": "A segregation energy is that of the cell with the guest at a site, less that with it at the reference, 9.0 Å from the fault's middle. A negative one means that the fault binds the guest. The record is for this charge alone, which needn't be the stable one. The dopant's carrier stays in the cell, at 4.1×10²⁰ per cm³, so a shallow one stands for a heavily doped crystal, and not for a lone neutral dopant.", "method": "r²SCAN, with plane waves and PAW, in a fixed periodic cell of 432 sites, in which the faults lie 19 Å apart and the guest 8.7 Å from its images. The learned potential PET-MAD, which knows no charge, relaxed 24 starts, with the guest or its neighbours pushed off each site. r²SCAN relaxed every atom, from each ideal site, shaken and without symmetry. The plane waves faded out smoothly about a cutoff of 390 eV, with Gaussian smearing of 0.05 eV, and energies are taken to zero width. It was relaxed on 4×4×1 k-points, and its energy is on 8×8×1. The DFT code's search for lower electronic states ran on each final structure, on the coarser mesh, and included magnetic ones. HSE06 and PBEsol repeated the main sites as single points on r²SCAN's structures, at 390 and 390 eV. The structures were scaled by 0.998 for PBEsol, which brings the pure host to that functional's own volume. HSE06 took the coarser mesh, and its energies add r²SCAN's change from that to the finer one. There is no spin–orbit coupling, and no vibration or temperature. Neighbours are listed out to 1.88 Å, or to 1.22 times the nearest one's distance if that is more.", "known_errors": "No segregation energy has been checked against a measurement. Wider or longer cells moved ten guests' energies by 0.003 eV (3%) on average, and at most by 0.019. A search with about three times the starts, and harder shakes, changed one of 32 cases drawn at random by over 0.01 eV: an interstitial H, by 0.08. None of those guests had a lone pair.", "segregation_energy_on_the_site_nearest_the_fault's_middle_eV": {"r2SCAN": -0.369, "HSE06": -0.361, "PBEsol": -0.36}, "agreement": "The methods agree on the sign. They span 0.009, or 2% of their mean size.", "sites": [{"height_ang": -0.78, "segregation_energy_eV": {"r2SCAN": -0.369, "HSE06": -0.361, "PBEsol": -0.36}, "r2SCAN": {"without_the_guest": {"stacking": "hexagonal", "neighbours_ang": "3 C at 1.543, 1 C at 1.565", "bader_charge_e": -0.01}, "neighbours_ang": "1 C at 1.779, 3 C at 1.796", "move_off_the_site_ang": 0.03, "bader_charge_e": 1.33, "segregation_on_the_coarser_mesh_eV": -0.359}}, {"height_ang": -1.3, "segregation_energy_eV": {"r2SCAN": -0.287, "HSE06": -0.284, "PBEsol": -0.262}, "r2SCAN": {"without_the_guest": {"stacking": "cubic", "neighbours_ang": "4 C at 1.542", "bader_charge_e": 0.01}, "neighbours_ang": "1 C at 1.775, 3 C at 1.802", "move_off_the_site_ang": 0.01, "bader_charge_e": 1.36, "segregation_on_the_coarser_mesh_eV": -0.278}}, {"height_ang": -2.84, "segregation_energy_eV": {"r2SCAN": 0.058}, "r2SCAN": {"without_the_guest": {"stacking": "cubic", "neighbours_ang": "4 C at 1.541", "bader_charge_e": 0.0}, "neighbours_ang": "1 C at 1.769, 3 C at 1.790", "move_off_the_site_ang": 0.0, "bader_charge_e": 1.34, "segregation_on_the_coarser_mesh_eV": 0.064}}, {"height_ang": -3.35, "segregation_energy_eV": {"r2SCAN": -0.007}, "r2SCAN": {"without_the_guest": {"stacking": "cubic", "neighbours_ang": "4 C at 1.542", "bader_charge_e": 0.0}, "neighbours_ang": "1 C at 1.776, 3 C at 1.791", "move_off_the_site_ang": 0.02, "bader_charge_e": 1.34, "segregation_on_the_coarser_mesh_eV": -0.003}}, {"height_ang": -7.46, "segregation_energy_eV": {"r2SCAN": 0.0}, "r2SCAN": {"without_the_guest": {"stacking": "cubic", "neighbours_ang": "4 C at 1.541", "bader_charge_e": 0.0}, "neighbours_ang": "1 C at 1.779, 3 C at 1.790", "move_off_the_site_ang": 0.01, "bader_charge_e": 1.34, "segregation_on_the_coarser_mesh_eV": 0.0}}, {"height_ang": -9.01, "role": "the reference", "stands_at_eV": 0.0, "r2SCAN": {"without_the_guest": {"stacking": "cubic", "neighbours_ang": "4 C at 1.541", "bader_charge_e": 0.0}, "neighbours_ang": "1 C at 1.778, 3 C at 1.790", "move_off_the_site_ang": 0.01, "bader_charge_e": 1.34}}], "relaxation_volume_at_the_reference_from_the_cell's_pressure_r2SCAN_ang3": 10.8, "clean_fault_r2SCAN": {"energy_mJ_per_m2": 122, "expansion_along_the_normal_ang": 0.028, "volume_for_each_site_ang3": 5.65}, "perfect_crystal_r2SCAN": {"space_group": "Fd-3m (227)", "unstrained_cell_to_which_the_indices_refer": {"a_ang": 3.56, "b_ang": 3.56, "c_ang": 3.56, "alpha": 90.0, "beta": 90.0, "gamma": 90.0}, "bulk_modulus_at_fixed_shape_and_sites_GPa": 452, "unstrained_gap_eV": 4.36}, "structures_r2SCAN": {"about": "The atoms are those nearest the guest, in Å from it, with z along the fault's normal.", "cell_ang": [[7.551, -4.36, 0.0], [0.0, 8.72, 0.0], [0.0, 0.0, 37.051]], "at_a_height_of_-0.78_ang": ["Ga 0.000 0.000 0.000", "C 0.000 0.000 1.779", "C -1.452 0.839 -0.643", "C 0.000 -1.677 -0.643", "C 1.452 0.839 -0.643", "C 1.296 2.205 -0.043", "C 2.558 0.019 -0.043", "C -1.262 -2.225 -0.043", "C 1.262 -2.225 -0.043", "C -2.558 0.019 -0.043", "C -1.296 2.205 -0.043", "C -1.270 0.733 2.121", "C 0.000 -1.467 2.121", "C 1.270 0.733 2.121", "C -1.296 0.748 -2.128", "C 0.000 -1.497 -2.128", "C 1.296 0.749 -2.128"], "at_the_reference": ["Ga 0.000 0.000 0.000", "C 0.000 0.000 1.778", "C 1.454 0.839 -0.622", "C 0.000 -1.679 -0.622", "C -1.454 0.839 -0.622", "C 1.293 2.208 -0.026", "C 2.559 0.016 -0.026", "C -1.265 -2.224 -0.026", "C 1.265 -2.224 -0.026", "C -2.559 0.016 -0.026", "C -1.293 2.208 -0.026", "C -1.269 -0.733 2.108", "C 1.269 -0.733 2.108", "C 0.000 1.465 2.108", "C 1.297 0.749 -2.110", "C 0.000 -1.497 -2.110", "C -1.297 0.749 -2.110"]}, "notes_on_the_results": {"doubts": ["In HSE06 the DFT code warned of excitonic_instability. That is a numerical caution on a cell with little or no gap, and not a finding."]}, "run_times": ["r²SCAN relaxation of the perfect crystal, in the DFT code (2 atoms): 6 s on 8 vCPUs (AMD EPYC).", "r²SCAN relaxation of a fault, with single points of it and of the perfect crystal, in the DFT code (36 atoms): 49 s on 16 vCPUs (AMD EPYC).", "a search of a guest's sites and forms on the learned potential PET-MAD (432 atoms): 432 s on 32 vCPUs (Intel Xeon).", "r²SCAN runs of the wide cell without a guest, in the DFT code, 2 runs (432 atoms): 166 to 683 s each on 16 vCPUs (Intel Xeon).", "r²SCAN relaxation and single point of a guest at one site, in the DFT code, in which at least one calculation stopped for want of memory, 5 runs (432 atoms): 2,391 to 4,840 s each on 16 vCPUs (AMD EPYC, Intel Xeon).", "r²SCAN relaxation and single point of a guest at one site, in the DFT code (432 atoms): 82 s on one H100.", "HSE06 single points on r²SCAN's structures, in the DFT code (432 atoms): 935 s on one H100.", "PBEsol search for the perfect crystal's volume, in the DFT code (2 atoms): 3 s on 8 vCPUs (AMD EPYC).", "PBEsol single points on r²SCAN's structures, in the DFT code, in which at least one calculation stopped for want of memory, 3 runs (432 atoms): 1,221 to 1,308 s each on 16 vCPUs (Intel Xeon 6975P-C)."]}